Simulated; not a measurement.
{"formula": "FrPdF3", "space_group": "Pm-3m", "property": "relaxed structure and formation energy", "method": {"name": "r²SCAN", "program": "dft", "known_error": "On oxides and halides in our tests, it missed measured formation enthalpies by 0.07 eV per atom and volumes by 1% on average."}, "notes": ["A learned potential took the relaxation's first steps, and DFT finished it. No distortion of lower symmetry was looked for, except any that an order of spins or orbitals brings, so the crystal may be unstable against one.", "The values with spin–orbit coupling rest on a further run, with no atom moved and the spins started along c. All the others leave it out.", "The hull is built from a list of measured and predicted phases of these elements, in the same method. Most of those were relaxed by a learned potential and then loosely by DFT, which in a few left the potential's cell as it was.", "Rough estimates, from structures that learned potentials relaxed, put some other structures of this formula higher, and DFT didn't calculate them.", "Nearly all the compounds of Fr from which the hull is built are copies of like elements' compounds, so a missing competing phase is likelier than usual.", "Francium has no stable isotope, so this crystal is radioactive.", "Its gap is called direct or indirect in the zone of the magnetic cell, which is twice as large as the crystal's primitive cell and folds its bands.", "r²SCAN can choose the wrong magnetic order, or give one to a crystal that really has none."], "caution": "Some of these results are doubtful; see the notes after them.", "structure": {"cell": {"a": 4.411}, "sites": [["Fr", "1a", 0, 0, 0], ["Pd", "1b", 0.5, 0.5, 0.5], ["F", "3c", 0, 0.5, 0.5]], "relaxed_in": "r²SCAN", "before_relaxation": {"source": "a guess, made by putting other elements into another crystal's structure, with its cell estimated from like compounds, by learned potentials and a fit to DFT's volumes", "space_group": "Pm-3m", "cell": {"a": 4.4}, "sites": [["Fr", "1a", 0, 0, 0], ["Pd", "1b", 0.5, 0.5, 0.5], ["F", "3c", 0, 0.5, 0.5]]}}, "values": {"formation_energy_eV_per_atom": -2.087, "energy_above_hull_meV_per_atom": 1, "band_gap_eV": 1.92, "gap_is_direct": false, "least_direct_gap_eV": 2.09, "density_g_per_cm3": 7.48, "volume_Å3_per_atom": 17.17, "magnetic_order": "antiferromagnetic", "kind_of_order_is_decided_in_this_method": true, "net_moment_μB_per_formula_unit": 0.0, "formation_energy_with_spin_orbit_eV_per_atom": -2.089, "band_gap_with_spin_orbit_eV": 1.85, "dimensions_of_bonding": 3, "is_polar": false, "nearest_neighbours_Å": {"Pd–F": 2.21, "Fr–F": 3.12}, "neighbours": {"Fr": "12 F at 3.12 Å [FrF₁₂ cuboctahedron]", "Pd": "6 F at 2.21 Å [PdF₆ octahedron]", "F": "2 Pd at 2.21 Å (180° apart) and 4 Fr at 3.12 Å"}, "shortest_distances_of_other_pairs_Å": {"Fr–Pd": 3.82}, "lowest_mixture_of_other_formulas": [{"formula": "Fr2PdF6", "space_group": "Fm-3m", "share_of_atoms": 0.9, "formation_energy_eV_per_atom": -2.32, "structure_is_by_analogy": true}, {"formula": "Pd", "share_of_atoms": 0.1}], "energy_above_that_mixture_meV_per_atom": 1}, "notes_on_the_results": {"notes": ["Through its 6 F, Pd shares corners with 6 Pd (Pd–F–Pd 180°). That count leaves out Fr.", "The formation energy is relative to bcc Fr (a calculated form, as the solid has never been made), fcc Pd (ferromagnetic in r²SCAN, unlike the real metal; the moments lower that metal by about 10 meV per Pd atom) and F₂ molecules.", "The relaxed crystal is itself among the listed phases, one built by analogy with a form of CsPdF₃.", "Without a U, the gap in r²SCAN of a compound with moments on an open d shell can be several times too narrow."]}, "run_times": {"relaxation_and_ground_state": ["The learned potential PET-MAD, first guess at the structure, which DFT may not use (5 atoms): 8 s on 4 vCPUs (Intel Xeon).", "r²SCAN single point, 12 runs: from 4 s (5 atoms, 128 k-points, light settings) to 28 s (5 atoms, 432 k-points, spin-polarised) on 4 vCPUs (Intel Xeon), summing to 3.1 min.", "r²SCAN single point, 2 runs (10 atoms, 6×6×6 k-mesh, spin-polarised): 8 to 23 s each on 16 vCPUs (Intel Xeon).", "r²SCAN relaxation, 3 runs (spin-polarised): from 36 s (5 atoms, 500 k-points, 3 steps) to 56 s (5 atoms, 500 k-points, 4 steps) on 4 vCPUs (Intel Xeon), summing to 2.4 min.", "r²SCAN relaxation (10 atoms, 4×4×4 k-mesh, spin-polarised, 4 steps): 37 s on 16 vCPUs (Intel Xeon).", "r²SCAN single point with band energies, 3 runs (10 atoms, spin-polarised): from 17 s (4×4×4 k-mesh, bands at 8 k-points) to 32 s (6×6×6 k-mesh, bands at 32 k-points) on 4 vCPUs (Intel Xeon), summing to 71 s.", "r²SCAN+SOC single point with band energies (10 atoms, 4×4×4 k-mesh, bands at 8 k-points): 1.9 min on 4 vCPUs (Intel Xeon).", "Together these used 53 vCPU-minutes."]}}